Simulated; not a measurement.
{"formula": "Ti3GeO", "space_group": "Cmcm", "property": "Bader charges", "method": {"name": "r²SCAN, with Bader's analysis of the density", "program": "our DFT code", "known_error": "In our tests on over 100 crystals, our DFT code's and VASP's mean charges of an element differed by 0.01 e in the median, and by about 0.3 e at most, in perchlorates, where our DFT code's match a calculation with all the electrons."}, "notes": ["Sites are numbered by element in the order of the structure's list, and are given only where an element's atoms differ by 0.05 e or more.", "A Bader charge is not an oxidation state: in a salt it's usually smaller, and in an alloy it also counts how the atoms share the space.", "Our own script averages the atoms' charges, and gives any maximum of the density on a bond between two like atoms of a non-metal or metalloid to those atoms.", "Electrons between the atoms, as in an electride, count as an atom's unless the density has a maximum there."], "structure": {"cell": {"a": 3.224, "b": 10.338, "c": 7.989}, "sites": [["Ti", "4c", 0, 0.0493, 0.25], ["Ti", "8f", 0, 0.3651, 0.0506], ["Ge", "4c", 0, 0.7433, 0.25], ["O", "4a", 0, 0, 0]], "relaxed_in": "r²SCAN", "starting_structure": "a guess, made by putting other elements into another crystal's structure, and relaxing or resizing it with learned potentials"}, "values": {"mean_charges_e": {"Ti": 1.13, "Ge": -1.9, "O": -1.49}, "charges_of_unlike_sites_e": {"Ti1": 1.08, "Ti2": 1.15}, "mean_basin_volumes_Å3": {"Ti": 11.3, "Ge": 22.2, "O": 10.3}}, "ground_state": {"method": "r²SCAN", "program": "our DFT code", "energy_above_hull_meV_per_atom": 6, "magnetic_order": "none"}, "run_times": {"this_property": ["Our DFT code, r²SCAN single point with Bader charges (10 atoms, 750 k-points): 26 s on 4 vCPUs (AMD EPYC)."]}}